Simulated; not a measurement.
{"material": "R-3m SrSn₂As₂(0001) on I4/mmm Sr₂ZnN₂(001)", "family": "metals on semiconductors and insulators", "design": {"substrate": "Sr2ZnN2", "film": "SrSn2As2", "fit": 1}, "method": "One abrupt interface between two stoichiometric slabs in vacuum, at 0 K, with the film strained to the substrate. Indices are on the axes of each space group's standard setting. Each crystal was relaxed beforehand in r²SCAN+rVV10 in VASP. The learned potential PET-MAD ranked its faces and endings, and with D3 chose the arrangement, and but for magnetic metals and some other magnets set the film's thinning and inner displacements and each slab's far face, which DFT holds as they are. r²SCAN+rVV10 in our DFT code (PAW, 480 eV, dipole correction) relaxed up to 6 Å on each side of the interface, and the same atoms of each slab alone, for up to three pairs of endings. The values are those of the pair with the highest work of separation less the cost of its two cuts, which is the potential's less what the bare slabs gain in DFT. Band edges are those of the unstrained bulk crystals in HSE06, plus any spin–orbit shift from r²SCAN in VASP, lined up by the atoms' potentials in each slab's middle, and followed to the interface along any field there.", "check_against_measurements": {"summary": "The barriers were compared with published measurements on 249 pairs, whatever face was measured and with a pair's two barriers related by its measured gap, and were 0.45 eV off for electrons and 0.53 for holes (root mean square), with the largest misses on wide gaps. Their differences between two substrates under one metal beat predicting none, though for electrons only narrowly without the gaps of over 5 eV, but those between two metals on one substrate didn't: they were 0.44 eV off against 0.38, though 70% of those measured at 0.2 eV or more had the right sign. The works were compared with those of 62 pairs, mostly from liquid drops on ceramics or glass and then raised by 28% (the median by which the solid metals' calculated surface energies exceed their liquids' measured surface tensions), and were 0.76 J/m² too high on average, most of all on nitrides, SiC and diamond, and their differences were worse than predicting none (1.04 against 0.54 J/m²). The dipole is unchecked. Where two metals' barriers were calculated to differ by 0.65 eV or more, the measured difference was typically a third of that, so a ranking of metals is the calculation's, and may not hold in real contacts. The 25 electron barriers that were calculated at 0.6 eV or less, with 1.5 eV or more for holes, were 0.5 eV too low on average. About a fifth of the library was added after this comparison: most of its magnets, ordered alloys and semimetals, every crystal of over 24 atoms, and those with Pr, Nd or a noble gas. Eleven electron barriers with those metals, seven of them Cr's, were then 0.77 eV off, or 0.43 without Cr on BN, which was 2.2 eV too low. Three more were stopped unfinished.", "properties": {"electron barrier": {"bar": "missed, with an error in a change of substrate of 0.63 eV, against a bar of 0.40 and 1.31 for predicting no change", "least_change_taken_as_resolved": "0.65 eV"}, "hole barrier": {"bar": "missed, with an error in a change of substrate of 0.80 eV, against a bar of 0.40 and 1.71 for predicting no change", "least_change_taken_as_resolved": "0.8 eV"}}, "failed": {"a barrier's change between two metals on one substrate": "an error of 0.44 eV, against a bar of 0.40 and 0.38 for predicting no change", "work of separation": "an error in a change of 1.04 J/m², against a bar of 0.45 and 0.54 for predicting no change"}}, "known_limit": "Against measurements of liquid metals on crystals with a gap, this method's works of separation did worse than predicting no change. They are those of ideal, clean faces, and can be many times the measured ones, above all on diamond, SiC and nitrides. Our DFT code often warns that a k-mesh, which is shifted off Γ, lacks the crystal's symmetry. For 107 bulk crystals with that warning, the HSE06 gaps were within 0.1 eV of VASP's. Its effect on the slabs is untested.", "warnings": ["Nothing tests how far the two crystals would react in time, or whether this interface could be grown. Other faces, endings or oxygen contents can give very different values."], "caution": "Some of these results are doubtful; see the notes after them.", "substrate": {"formula": "Sr2ZnN2", "space_group": "I4/mmm", "lattice_lengths_A": [3.841, 3.841, 12.784], "face": "(001)", "cells_in_the_ending": 1, "outer_planes_before_relaxing": "SrN, Zn at 2.0 Å", "on_the_relaxed_bare_face": "each element's outermost atom lies at a depth of 0.0 Å for Sr, 0.2 Å for N and 2.1 Å for Zn", "hse06_gap_eV": 1.62, "r2scan_rvv10_gap_without_spin_orbit_coupling_eV": 1.08, "spin_orbit_coupling_included": true, "bare_ionisation_energy_eV": 2.22, "bare_electron_affinity_eV": 0.6}, "film": {"formula": "SrSn2As2", "space_group": "R-3m", "lattice_lengths_A": [4.23, 4.23, 26.685], "face": "(0001)", "cells_in_the_ending": 1, "outer_planes_before_relaxing": "Sn, As at 1.4 Å", "on_the_relaxed_bare_face": "each element's outermost atom lies at a depth of 0.0 Å for Sn, 1.4 Å for As and 3.3 Å for Sr", "note": "The lattice lengths are the unstrained crystal's, and the bare levels the strained film's.", "bare_work_function_eV": 3.93}, "fit": "7 cells of SrSn₂As₂(0001) on 8 of Sr₂ZnN₂(001), with [10-10] along [010], in 118.0 Å² and 230 atoms; the film is strained by +4.9% and +3.8% in the plane and −4.4% along its normal", "values": {"electron_barrier_eV": 1.18, "hole_barrier_eV": 0.44, "work_of_separation_J_per_m2": 0.55, "shortest_distance_across_A": 2.07, "interface_dipole_eV": 2.15}, "standard_errors": {"electron_barrier_eV": 0.2, "hole_barrier_eV": 0.2, "interface_dipole_eV": 0.2}, "definitions": {"electron_barrier_eV": "The substrate's conduction edge less the Fermi level.", "hole_barrier_eV": "The Fermi level less the substrate's valence edge.", "work_of_separation_J_per_m2": "The energy to part the interface into two relaxed slabs, with the film still strained.", "shortest_distance_across_A": "The shortest distance between an atom of the substrate and one of the film.", "interface_dipole_eV": "How far joining raises the film's levels against the substrate's, from where a common vacuum level puts them.", "standard_errors": "Rough allowances for tied endings, a field in a slab, charge in r²SCAN's bands or a semimetal's gap on the k-mesh. They aren't statistical, and leave out the method's own error."}, "search": ["the learned potential PET-MAD, with D3's dispersion, relaxed 32 placings, and has a work of separation of 0.54 J/m² for this one", "Sr₂ZnN₂ ends, before relaxing and in one cell of its face, in SrN, Zn at 2.0 Å", "SrSn₂As₂ ends, before relaxing and in one cell of its face, in Sn, As at 1.4 Å"], "other_endings": [], "bonding": "shortest distance across 2.07 Å (Sn–N, the film's atom first); contacts within 1.17 times their covalent radii and 0.7 Å of both atoms' shortest: Sn–N 0.8 per nm² at 2.07 Å, Sn–Sr 7.6 per nm² at 3.37–3.90 Å", "structure": {"cell_A": [[-7.682, 0.0, 0.0], [-3.841, -15.365, 0.0], [0.0, 0.0, 56.0]], "symbols": "Sr N Zn N Sr Sr N Zn N Sr Sr N Zn N Sr Sr N Zn N Sr Sr N Zn N Sr Sr N Zn N Sr Sr N Zn N Sr Sr N Zn N Sr Sr N Zn N Sr Sr N Zn N Sr Sr N Zn N Sr Sr N Zn N Sr Sr N Zn N Sr Sr N Zn N Sr Sr N Zn N Sr Sr N Zn N Sr Sr N Zn N Sr Sr N Zn N Sr Sr N Zn N Sr Sr N Zn N Sr Sr N Zn N Sr Sr N Zn N Sr Sr N Zn N Sr Sr N Zn N Sr Sr N Zn N Sr Sr N Zn N Sr Sr N Zn N Sr Sr N Zn N Sr Sr N Zn N Sr Sr N Zn N Sr Sr N Zn N Sr Sr N Zn N Sr Sn As Sr As Sn Sn As Sr As Sn Sn As Sr As Sn Sn As Sr As Sn Sn As Sr As Sn Sn As Sr As Sn Sn As Sr As Sn Sn As Sr As Sn Sn As Sr As Sn Sn As Sr As Sn Sn As Sr As Sn Sn As Sr As Sn Sn As Sr As Sn Sn As Sr As Sn", "substrate_atoms": 160, "positions_from_the_learned_potential_A": [[-3.84, -7.68, 7.39], [-5.76, -9.6, 7.68], [-5.76, -9.6, 9.5], [-5.76, -9.6, 11.32], [-3.85, -7.68, 11.5], [-5.76, -9.6, 13.85], [-3.84, -7.68, 14.04], [-3.84, -7.68, 15.87], [-3.84, -7.68, 17.7], [-5.76, -9.6, 17.89], [-3.84, -7.68, 20.24], [-5.76, -9.6, 20.44], [-5.76, -9.6, 22.26], [-5.76, -9.6, 24.09], [-3.84, -7.68, 24.28], [-5.76, -9.61, 26.67], [-3.84, -7.68, 26.77], [-7.7, -11.5, 28.58], [-7.81, -11.38, 30.37], [-5.71, -9.88, 30.93], [-3.84, -3.84, 7.39], [-5.76, -5.76, 7.68], [-5.76, -5.76, 9.5], [-5.76, -5.76, 11.32], [-3.85, -3.84, 11.5], [-5.76, -5.76, 13.85], [-3.84, -3.84, 14.04], [-3.84, -3.84, 15.87], [-3.84, -3.84, 17.7], [-5.76, -5.76, 17.89], [-3.84, -3.84, 20.24], [-5.76, -5.76, 20.44], [-5.76, -5.76, 22.26], [-5.76, -5.76, 24.09], [-3.84, -3.84, 24.28], [-5.76, -5.76, 26.66], [-3.84, -3.85, 26.78], [-7.73, -7.69, 28.95], [-7.87, -7.68, 30.84], [-5.71, -5.53, 30.93], [-7.68, -15.36, 7.39], [-5.76, -1.92, 7.68], [-5.76, -1.92, 9.5], [-5.76, -1.92, 11.32], [-3.85, -0.0, 11.5], [-5.76, -1.92, 13.85], [-3.84, -0.0, 14.04], [-3.84, -0.0, 15.87], [-3.84, -0.0, 17.7], [-5.76, -1.92, 17.89], [-3.84, -0.0, 20.24], [-5.76, -1.92, 20.44], [-5.76, -1.92, 22.26], [-5.76, -1.92, 24.09], [-3.84, -0.0, 24.28], [-5.76, -1.92, 26.63], [-3.83, -0.01, 26.77], [-7.69, -3.89, 28.58], [-7.8, -4.01, 30.37], [-5.69, -1.76, 30.86], [-7.68, -7.68, 7.39], [-9.6, -9.6, 7.68], [-9.6, -9.6, 9.5], [-9.6, -9.6, 11.32], [-7.69, -7.68, 11.5], [-9.6, -9.6, 13.85], [-7.68, -7.68, 14.04], [-7.68, -7.68, 15.87], [-7.68, -7.68, 17.7], [-9.6, -9.6, 17.89], [-7.68, -7.68, 20.24], [-9.6, -9.6, 20.44], [-9.6, -9.6, 22.26], [-9.6, -9.6, 24.09], [-7.68, -7.68, 24.28], [-9.62, -9.61, 26.66], [-7.68, -7.69, 27.13], [-3.89, -11.59, 28.59], [-3.93, -11.65, 30.39], [-9.78, -9.7, 30.72], [-7.68, -3.84, 7.39], [-1.92, -5.76, 7.68], [-1.92, -5.76, 9.5], [-1.92, -5.76, 11.32], [-7.69, -3.84, 11.5], [-1.92, -5.76, 13.85], [-7.68, -3.84, 14.04], [-7.68, -3.84, 15.87], [-7.68, -3.84, 17.7], [-1.92, -5.76, 17.89], [-7.68, -3.84, 20.24], [-1.92, -5.76, 20.44], [-1.92, -5.76, 22.26], [-1.92, -5.76, 24.09], [-7.68, -3.84, 24.28], [-1.93, -5.76, 26.66], [-7.67, -3.84, 26.76], [-3.93, -7.69, 28.59], [-3.99, -7.7, 30.39], [-2.09, -5.71, 30.71], [-11.52, -15.36, 7.39], [-1.92, -1.92, 7.68], [-1.92, -1.92, 9.5], [-1.92, -1.92, 11.32], [-0.0, -0.0, 11.5], [-1.92, -1.92, 13.85], [-0.0, -0.0, 14.04], [-0.0, -0.0, 15.87], [-0.0, -0.0, 17.7], [-1.92, -1.92, 17.89], [-0.0, -0.0, 20.24], [-1.92, -1.92, 20.44], [-1.92, -1.92, 22.26], [-1.92, -1.92, 24.09], [-0.0, -0.0, 24.28], [-1.91, -1.92, 26.62], [-11.51, -15.35, 26.77], [-3.89, -3.79, 28.59], [-3.93, -3.76, 30.39], [-1.87, -2.02, 30.77], [-3.84, -11.52, 7.39], [-5.76, -13.44, 7.68], [-5.76, -13.44, 9.5], [-5.76, -13.44, 11.32], [-3.85, -11.52, 11.5], [-5.76, -13.44, 13.85], [-3.84, -11.52, 14.04], [-3.84, -11.52, 15.87], [-3.84, -11.52, 17.7], [-5.76, -13.44, 17.89], [-3.84, -11.52, 20.24], [-5.76, -13.44, 20.44], [-5.76, -13.44, 22.26], [-5.76, -13.44, 24.09], [-3.84, -11.52, 24.28], [-5.77, -13.45, 26.63], [-3.83, -11.51, 26.78], [-7.68, -15.35, 28.59], [-7.73, -15.28, 30.39], [-5.69, -13.65, 30.85], [-7.68, -11.52, 7.39], [-9.6, -13.44, 7.68], [-9.6, -13.44, 9.5], [-9.6, -13.44, 11.32], [-7.69, -11.52, 11.5], [-9.6, -13.44, 13.85], [-7.68, -11.52, 14.04], [-7.68, -11.52, 15.87], [-7.68, -11.52, 17.7], [-9.6, -13.44, 17.89], [-7.68, -11.52, 20.24], [-9.6, -13.44, 20.44], [-9.6, -13.44, 22.26], [-9.6, -13.44, 24.09], [-7.68, -11.52, 24.28], [-9.6, -13.45, 26.62], [-7.67, -11.53, 26.76], [-7.68, -0.04, 28.59], [-0.04, -0.12, 30.39], [-9.55, -13.39, 30.77], [-3.08, -5.55, 48.61], [-8.2, -5.55, 47.29], [-9.48, -7.74, 45.41], [-3.08, -5.55, 43.51], [-4.36, -7.74, 42.22], [-9.49, -7.75, 40.09], [-3.09, -5.55, 38.81], [-8.23, -5.57, 36.9], [-1.96, -7.73, 34.85], [-3.24, -5.44, 33.83], [-6.92, -7.75, 48.61], [-4.36, -7.74, 47.29], [-5.64, -9.94, 45.41], [-6.92, -7.74, 43.51], [-8.2, -9.94, 42.22], [-5.65, -9.94, 40.09], [-6.93, -7.74, 38.81], [-4.44, -7.74, 36.83], [-5.69, -10.06, 35.0], [-7.46, -7.73, 32.9], [-6.92, -12.14, 48.61], [-4.36, -12.13, 47.29], [-5.64, -14.33, 45.41], [-6.92, -12.13, 43.51], [-8.2, -14.33, 42.22], [-5.65, -14.33, 40.09], [-6.93, -12.13, 38.81], [-4.37, -12.14, 36.98], [-5.61, -14.38, 35.1], [-6.93, -12.19, 33.82], [-3.08, -9.94, 48.61], [-8.2, -9.94, 47.29], [-9.48, -12.13, 45.41], [-3.08, -9.94, 43.51], [-4.36, -12.13, 42.22], [-9.49, -12.14, 40.09], [-3.09, -9.94, 38.81], [-8.22, -9.91, 36.89], [-9.47, -12.16, 35.09], [-3.24, -10.04, 33.84], [-3.08, -1.16, 48.61], [-0.52, -1.16, 47.29], [-1.79, -3.35, 45.41], [-3.08, -1.16, 43.51], [-4.36, -3.35, 42.22], [-1.81, -3.36, 40.09], [-3.09, -1.16, 38.81], [-0.51, -1.17, 37.01], [-1.8, -3.32, 35.09], [-3.08, -1.14, 33.87], [-10.76, -14.33, 48.61], [-8.2, -14.33, 47.29], [-5.64, -1.16, 45.41], [-10.76, -14.33, 43.51], [-0.52, -1.16, 42.22], [-5.65, -1.16, 40.09], [-10.77, -14.33, 38.81], [-8.19, -14.32, 37.01], [-5.61, -1.1, 35.11], [-10.76, -14.34, 33.87], [-6.92, -3.36, 48.61], [-4.36, -3.35, 47.29], [-5.64, -5.55, 45.41], [-6.92, -3.36, 43.51], [-8.2, -5.55, 42.22], [-5.65, -5.55, 40.09], [-6.93, -3.35, 38.81], [-4.37, -3.35, 36.97], [-5.71, -5.43, 34.96], [-6.94, -3.28, 33.81]], "relaxed_positions_A": [[-3.84, -7.68, 7.39], [-5.76, -9.6, 7.68], [-5.76, -9.6, 9.5], [-5.76, -9.6, 11.32], [-3.85, -7.68, 11.5], [-5.76, -9.6, 13.85], [-3.84, -7.68, 14.04], [-3.84, -7.68, 15.87], [-3.84, -7.68, 17.7], [-5.76, -9.6, 17.89], [-3.84, -7.68, 20.24], [-5.76, -9.6, 20.44], [-5.76, -9.6, 22.26], [-5.76, -9.6, 24.09], [-3.84, -7.68, 24.28], [-5.76, -9.62, 26.66], [-3.85, -7.68, 26.77], [-7.68, -11.49, 28.59], [-7.73, -11.41, 30.39], [-5.66, -9.84, 30.9], [-3.84, -3.84, 7.39], [-5.76, -5.76, 7.68], [-5.76, -5.76, 9.5], [-5.76, -5.76, 11.32], [-3.85, -3.84, 11.5], [-5.76, -5.76, 13.85], [-3.84, -3.84, 14.04], [-3.84, -3.84, 15.87], [-3.84, -3.84, 17.7], [-5.76, -5.76, 17.89], [-3.84, -3.84, 20.24], [-5.76, -5.76, 20.44], [-5.76, -5.76, 22.26], [-5.76, -5.76, 24.09], [-3.84, -3.84, 24.28], [-5.76, -5.75, 26.66], [-3.84, -3.86, 26.79], [-7.71, -7.69, 28.94], [-7.82, -7.7, 30.85], [-5.66, -5.56, 30.9], [-7.68, -15.36, 7.39], [-5.76, -1.92, 7.68], [-5.76, -1.92, 9.5], [-5.76, -1.92, 11.32], [-3.85, -0.0, 11.5], [-5.76, -1.92, 13.85], [-3.84, 0.0, 14.04], [-3.84, 0.0, 15.87], [-3.84, 0.0, 17.7], [-5.76, -1.92, 17.89], [-3.84, 0.0, 20.24], [-5.76, -1.92, 20.44], [-5.76, -1.92, 22.26], [-5.76, -1.92, 24.09], [-3.84, 0.0, 24.28], [-5.77, -1.92, 26.62], [-3.84, -0.01, 26.78], [-7.68, -3.89, 28.59], [-7.73, -3.99, 30.39], [-5.68, -1.8, 30.81], [-7.68, -7.68, 7.39], [-9.6, -9.6, 7.68], [-9.6, -9.6, 9.5], [-9.6, -9.6, 11.32], [-7.69, -7.68, 11.5], [-9.6, -9.6, 13.85], [-7.68, -7.68, 14.04], [-7.68, -7.68, 15.87], [-7.68, -7.68, 17.7], [-9.6, -9.6, 17.89], [-7.68, -7.68, 20.24], [-9.6, -9.6, 20.44], [-9.6, -9.6, 22.26], [-9.6, -9.6, 24.09], [-7.68, -7.68, 24.28], [-9.62, -9.61, 26.65], [-7.69, -7.69, 27.14], [-3.87, -11.59, 28.61], [-3.86, -11.62, 30.42], [-9.74, -9.71, 30.69], [-7.68, -3.84, 7.39], [-1.92, -5.76, 7.68], [-1.92, -5.76, 9.5], [-1.92, -5.76, 11.32], [-7.69, -3.84, 11.5], [-1.92, -5.76, 13.85], [-7.68, -3.84, 14.04], [-7.68, -3.84, 15.87], [-7.68, -3.84, 17.7], [-1.92, -5.76, 17.89], [-7.68, -3.84, 20.24], [-1.92, -5.76, 20.44], [-1.92, -5.76, 22.26], [-1.92, -5.76, 24.09], [-7.68, -3.84, 24.28], [-1.94, -5.75, 26.65], [-7.68, -3.85, 26.76], [-3.91, -7.69, 28.59], [-3.96, -7.7, 30.39], [-2.05, -5.68, 30.7], [-11.52, -15.36, 7.39], [-1.92, -1.92, 7.68], [-1.92, -1.92, 9.5], [-1.92, -1.92, 11.32], [-0.0, -0.0, 11.5], [-1.92, -1.92, 13.85], [0.0, 0.0, 14.04], [0.0, 0.0, 15.87], [0.0, 0.0, 17.7], [-1.92, -1.92, 17.89], [0.0, 0.0, 20.24], [-1.92, -1.92, 20.44], [-1.92, -1.92, 22.26], [-1.92, -1.92, 24.09], [0.0, 0.0, 24.28], [-1.92, -1.92, 26.62], [-11.52, -15.36, 26.78], [-3.87, -3.8, 28.61], [-3.86, -3.78, 30.42], [-1.85, -1.98, 30.73], [-3.84, -11.52, 7.39], [-5.76, -13.44, 7.68], [-5.76, -13.44, 9.5], [-5.76, -13.44, 11.32], [-3.85, -11.52, 11.5], [-5.76, -13.44, 13.85], [-3.84, -11.52, 14.04], [-3.84, -11.52, 15.87], [-3.84, -11.52, 17.7], [-5.76, -13.44, 17.89], [-3.84, -11.52, 20.24], [-5.76, -13.44, 20.44], [-5.76, -13.44, 22.26], [-5.76, -13.44, 24.09], [-3.84, -11.52, 24.28], [-5.77, -13.45, 26.62], [-3.84, -11.51, 26.79], [-7.67, -15.36, 28.6], [-7.66, -15.33, 30.42], [-5.68, -13.6, 30.8], [-7.68, -11.52, 7.39], [-9.6, -13.44, 7.68], [-9.6, -13.44, 9.5], [-9.6, -13.44, 11.32], [-7.69, -11.52, 11.5], [-9.6, -13.44, 13.85], [-7.68, -11.52, 14.04], [-7.68, -11.52, 15.87], [-7.68, -11.52, 17.7], [-9.6, -13.44, 17.89], [-7.68, -11.52, 20.24], [-9.6, -13.44, 20.44], [-9.6, -13.44, 22.26], [-9.6, -13.44, 24.09], [-7.68, -11.52, 24.28], [-9.6, -13.45, 26.62], [-7.68, -11.52, 26.76], [-7.67, -0.03, 28.61], [0.02, -0.07, 30.42], [-9.53, -13.41, 30.73], [-3.1, -5.54, 48.68], [-8.22, -5.54, 47.36], [-9.5, -7.73, 45.48], [-3.1, -5.54, 43.58], [-4.38, -7.73, 42.3], [-9.52, -7.74, 40.16], [-3.11, -5.54, 38.88], [-8.25, -5.57, 36.93], [-2.01, -7.73, 34.98], [-3.24, -5.48, 33.85], [-6.94, -7.74, 48.68], [-4.38, -7.73, 47.36], [-5.66, -9.93, 45.48], [-6.95, -7.73, 43.58], [-8.22, -9.93, 42.3], [-5.68, -9.93, 40.16], [-6.95, -7.73, 38.88], [-4.48, -7.73, 36.88], [-5.72, -10.06, 34.99], [-7.47, -7.72, 32.89], [-6.94, -12.13, 48.68], [-4.38, -12.12, 47.36], [-5.66, -14.32, 45.48], [-6.95, -12.12, 43.58], [-8.22, -14.32, 42.3], [-5.68, -14.32, 40.16], [-6.95, -12.12, 38.88], [-4.39, -12.13, 36.99], [-5.64, -14.39, 35.11], [-6.97, -12.19, 33.79], [-3.1, -9.93, 48.68], [-8.22, -9.93, 47.36], [-9.5, -12.12, 45.48], [-3.1, -9.93, 43.58], [-4.38, -12.12, 42.3], [-9.52, -12.13, 40.16], [-3.11, -9.93, 38.88], [-8.24, -9.89, 36.93], [-9.49, -12.13, 35.11], [-3.24, -9.99, 33.85], [-3.1, -1.15, 48.68], [-0.54, -1.15, 47.36], [-1.82, -3.34, 45.48], [-3.1, -1.15, 43.58], [-4.38, -3.34, 42.3], [-1.83, -3.35, 40.16], [-3.11, -1.15, 38.88], [-0.54, -1.16, 37.03], [-1.82, -3.33, 35.11], [-3.11, -1.14, 33.83], [-10.78, -14.32, 48.68], [-8.22, -14.32, 47.36], [-5.66, -1.15, 45.48], [-10.79, -14.32, 43.58], [-0.54, -1.15, 42.3], [-5.68, -1.15, 40.16], [-10.79, -14.32, 38.88], [-8.22, -14.3, 37.03], [-5.64, -1.08, 35.12], [-10.8, -14.33, 33.83], [-6.94, -3.35, 48.68], [-4.38, -3.34, 47.36], [-5.66, -5.54, 45.48], [-6.95, -3.34, 43.58], [-8.22, -5.54, 42.3], [-5.68, -5.54, 40.16], [-6.95, -3.34, 38.88], [-4.4, -3.34, 36.99], [-5.72, -5.41, 34.98], [-6.97, -3.28, 33.78]], "largest_force_eV_per_A": 0.023}, "notes_on_the_results": {"warnings": ["Alone, the slab of Sr₂ZnN₂ has states deep in its gap, as a face that isn't fully reconstructed does. Its bare levels, the dipole and the work may therefore be far from a real surface's, and so may the line-up where the crystals hardly bond.", "The Fermi level has reached r²SCAN's own valence band, whose carriers hold it back, so the barriers are less sure. The edges are read just behind the relaxed atoms.", "SrSn₂As₂ has few states at its Fermi level, which its faces, strain or doping can therefore move, and it's calculated without spin–orbit coupling. On this k-mesh its slab shows a gap of 0.28 eV, within which that level is unsure, and the standard errors allow half of it."]}, "run_times": ["structure search with the learned potential PET-MAD and D3 (230 atoms): 194 s on 16 vCPUs (AMD EPYC).", "r²SCAN+rVV10 potentials and edges of a bulk crystal in our DFT code (5 atoms): 4 s on 16 vCPUs (AMD EPYC).", "HSE06 band edges of a bulk crystal in our DFT code (5 atoms): 6 s on 16 vCPUs (AMD EPYC).", "r²SCAN+rVV10 relaxation of a slab in our DFT code, 3 runs (70 to 230 atoms): 111 to 1,050 s each on 16 vCPUs (AMD EPYC, Intel Xeon).", "r²SCAN+rVV10 single point of a slab in our DFT code (230 atoms): 599 s on 60 vCPUs (Intel Xeon).", "r²SCAN+rVV10 single point of a slab in our DFT code, 2 runs (70 to 160 atoms): 111 to 387 s each on 16 vCPUs (Intel Xeon)."]}